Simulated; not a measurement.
{"material": "I4/mmm Ba₂ZrO₄(001) on I-42m Ag₂BaGeS₄(001)", "family": "junctions of semiconductors and insulators", "design": {"substrate": "Ag2BaGeS4", "film": "Ba2ZrO4", "fit": 1}, "method": "One abrupt interface between two stoichiometric slabs in vacuum, at 0 K, with the film strained to the substrate. Indices are on the axes of each space group's standard setting. Each crystal was relaxed beforehand in r²SCAN+rVV10 in VASP. The learned potential PET-MAD ranked its faces and endings, and with D3 chose the arrangement, and but for magnetic metals and some other magnets set the film's thinning and inner displacements and each slab's far face, which DFT holds as they are. r²SCAN+rVV10 in our DFT code (PAW, 480 eV, dipole correction) relaxed up to 6 Å on each side of the interface, and the same atoms of each slab alone, for up to three pairs of endings. The values are those of the pair with the highest work of separation less the cost of its two cuts, which is the potential's less what the bare slabs gain in DFT. Band edges are those of the unstrained bulk crystals in HSE06, plus any spin–orbit shift from r²SCAN in VASP, lined up by the atoms' potentials in each slab's middle, and followed to the interface along any field there.", "check_against_measurements": {"summary": "The valence offsets were compared with published measurements on 103 pairs, whatever face was measured, and the conduction offsets on 40, many of them derived from measured gaps. They were 0.91 and 0.93 eV off (root mean square). Half of the valence offsets were within 0.38 eV, but 19 missed by over 1 eV, and the worst by 3.9 eV. Sorted afterwards, those with a face that is said to be made neutral by a partly filled plane, or with a warning of a field, did no better than predicting no change, and those with a gap of over 6 eV were about 1.2 eV off. The work and the dipole are unchecked. About a fifth of the library was added after this comparison: most of its magnets, ordered alloys and semimetals, every crystal of over 24 atoms, and those with Pr, Nd or a noble gas.", "properties": {"valence offset": {"bar": "missed, with a mean error in a change of 0.92 eV, against a bar of 0.35 and 1.76 for predicting no change", "least_change_taken_as_resolved": "0.95 eV"}, "conduction offset": {"bar": "missed, with a mean error in a change of 0.70 eV, against a bar of 0.35 and 1.42 for predicting no change", "least_change_taken_as_resolved": "0.95 eV"}}}, "known_limit": "Our DFT code often warns that a k-mesh, which is shifted off Γ, lacks the crystal's symmetry. For 107 bulk crystals with that warning, the HSE06 gaps were within 0.1 eV of VASP's. Its effect on the slabs is untested.", "warnings": ["Nothing tests how far the two crystals would react in time, or whether this interface could be grown. Other faces, endings or oxygen contents can give very different values."], "caution": "Some of these results are doubtful; see the notes after them.", "substrate": {"formula": "Ag2BaGeS4", "space_group": "I-42m", "lattice_lengths_A": [6.813, 6.813, 8.001], "face": "(001)", "cells_in_the_ending": 1, "outer_planes_before_relaxing": "Ag, S₂ at 0.7 Å, BaGe at 2.0 Å (the cut goes through a plane of Ag₂, and leaves it partly filled, with Ag)", "on_the_relaxed_bare_face": "each element's outermost atom lies at a depth of 0.0 Å for S, 0.1 Å for Ag, 1.2 Å for Ge and 1.4 Å for Ba", "hse06_gap_eV": 1.63, "r2scan_rvv10_gap_without_spin_orbit_coupling_eV": 0.98, "spin_orbit_coupling_included": true, "bare_ionisation_energy_eV": 5.38, "bare_electron_affinity_eV": 3.75}, "film": {"formula": "Ba2ZrO4", "space_group": "I4/mmm", "lattice_lengths_A": [4.182, 4.182, 13.431], "face": "(001)", "cells_in_the_ending": 1, "outer_planes_before_relaxing": "BaO, ZrO₂ at 2.1 Å", "on_the_relaxed_bare_face": "each element's outermost atom lies at a depth of 0.0 Å for O, 0.1 Å for Ba and 2.0 Å for Zr", "note": "The lattice lengths are the unstrained crystal's, and the bare levels the strained film's.", "hse06_gap_eV": 4.61, "r2scan_rvv10_gap_without_spin_orbit_coupling_eV": 3.61, "spin_orbit_coupling_included": true, "bare_ionisation_energy_eV": 4.85, "bare_electron_affinity_eV": 0.24}, "fit": "5 cells of Ba₂ZrO₄(001) on 2 of Ag₂BaGeS₄(001), with [120] along [1-10], in 92.8 Å² and 201 atoms; the film is strained by +3.0% and +3.0% in the plane and −1.7% along its normal", "values": {"valence_offset_eV": -1.15, "conduction_offset_eV": 1.83, "work_of_separation_J_per_m2": 0.47, "shortest_distance_across_A": 2.18, "interface_dipole_eV": -1.68, "alignment": "straddling (type I), with the lower conduction edge in Ag₂BaGeS₄ and the higher valence edge in Ag₂BaGeS₄"}, "standard_errors": {}, "definitions": {"valence_offset_eV": "The film's valence edge less the substrate's.", "conduction_offset_eV": "The film's conduction edge less the substrate's.", "work_of_separation_J_per_m2": "The energy to part the interface into two relaxed slabs, with the film still strained.", "shortest_distance_across_A": "The shortest distance between an atom of the substrate and one of the film.", "interface_dipole_eV": "How far joining raises the film's levels against the substrate's, from where a common vacuum level puts them."}, "search": ["the learned potential PET-MAD, with D3's dispersion, relaxed 32 placings, and has a work of separation of 0.53 J/m² for this one", "Ag₂BaGeS₄ ends, before relaxing and in one cell of its face, in Ag, S₂ at 0.7 Å, BaGe at 2.0 Å (the cut goes through a plane of Ag₂, and leaves it partly filled, with Ag)", "Ba₂ZrO₄ ends, before relaxing and in one cell of its face, in BaO, ZrO₂ at 2.1 Å"], "other_endings": [], "bonding": "shortest distance across 2.18 Å (O–Ag, the film's atom first); contacts within 1.17 times their covalent radii and 0.7 Å of both atoms' shortest: O–Ag 2.2 per nm² at 2.18–2.27 Å, Ba–S 5.4 per nm² at 3.22–3.74 Å", "structure": {"cell_A": [[6.813, 6.813, 0.0], [-6.813, 6.813, 0.0], [0.0, 0.0, 56.0]], "symbols": "Ag S S Ba Ge S S Ag Ag S S Ba Ge S S Ag Ag S S Ba Ge S S Ag Ag S S Ba Ge S S Ag Ag S S Ba Ge S S Ag Ag S S Ba Ge S S Ag Ag S S Ba Ge S S Ag Ag S S Ba Ge S S Ag Ag S S Ba Ge S S Ag Ag S S Ba Ge S S Ag Ag S S Ba Ge S S Ag Ag S S Ba Ge S S Ag O Ba Zr O O Ba O O Ba Zr O O Ba O O Ba Zr O O Ba O O Ba Zr O O Ba O O Ba Zr O O Ba O O Ba Zr O O Ba O O Ba Zr O O Ba O O Ba Zr O O Ba O O Ba Zr O O Ba O O Ba Zr O O Ba O O Ba Zr O O Ba O O Ba Zr O O Ba O O Ba Zr O O Ba O O Ba Zr O O Ba O O Ba Zr O O Ba O", "substrate_atoms": 96, "positions_from_the_learned_potential_A": [[-0.01, 3.42, 6.75], [-1.28, 12.24, 6.66], [1.26, 1.41, 6.67], [3.41, 3.41, 8.1], [-0.01, 0.01, 7.84], [-1.31, 8.07, 9.17], [1.31, 5.57, 9.15], [-3.41, 6.81, 9.97], [-0.0, 10.23, 9.86], [2.09, 2.12, 10.74], [-2.1, 11.51, 10.74], [0.0, 0.0, 11.97], [3.41, 3.41, 11.97], [2.11, 4.7, 13.22], [-2.11, 8.93, 13.22], [0.0, 3.41, 13.97], [-3.41, 6.81, 13.97], [5.52, 5.52, 14.72], [1.29, 1.29, 14.72], [3.41, 3.41, 15.97], [0.0, 0.0, 15.97], [-1.29, 8.11, 17.22], [1.29, 5.52, 17.22], [-3.41, 6.81, 17.97], [0.0, 3.41, 17.97], [2.11, 2.11, 18.72], [-2.11, 11.51, 18.72], [0.0, 0.0, 19.97], [3.41, 3.41, 19.97], [2.11, 4.7, 21.22], [-2.11, 8.93, 21.22], [0.0, 3.41, 21.97], [-3.41, 6.81, 21.97], [5.52, 5.52, 22.72], [1.29, 1.29, 22.72], [3.41, 3.41, 23.97], [0.0, 0.0, 23.97], [-1.32, 8.12, 25.19], [1.31, 5.53, 25.21], [-3.4, 6.81, 26.03], [0.02, 3.4, 25.99], [2.11, 2.13, 26.84], [-2.09, 11.46, 26.88], [0.04, 13.59, 27.86], [3.39, 3.4, 28.16], [2.04, 4.85, 29.19], [-2.18, 8.78, 29.33], [-2.79, 6.41, 30.01], [-0.01, 10.23, 6.75], [-1.28, 5.43, 6.66], [1.26, 8.23, 6.67], [-3.41, 3.41, 8.1], [-0.01, 6.82, 7.84], [5.5, 8.07, 9.17], [-5.5, 5.57, 9.15], [3.4, 6.81, 9.97], [-0.0, 3.41, 9.86], [2.09, 8.93, 10.74], [-2.1, 4.7, 10.74], [0.0, 6.81, 11.97], [-3.41, 3.41, 11.97], [-4.7, 4.7, 13.22], [-2.11, 2.11, 13.22], [-0.0, 10.22, 13.97], [3.41, 6.81, 13.97], [-1.29, 5.52, 14.72], [1.29, 8.11, 14.72], [-3.41, 3.41, 15.97], [0.0, 6.81, 15.97], [-1.29, 1.29, 17.22], [1.29, 12.33, 17.22], [3.41, 6.81, 17.97], [-0.0, 10.22, 17.97], [2.11, 8.93, 18.72], [-2.11, 4.7, 18.72], [0.0, 6.81, 19.97], [-3.41, 3.41, 19.97], [2.11, 11.51, 21.22], [-2.11, 2.11, 21.22], [-0.0, 10.22, 21.97], [3.41, 6.81, 21.97], [-1.29, 5.52, 22.72], [1.29, 8.11, 22.72], [-3.41, 3.41, 23.97], [0.0, 6.81, 23.97], [5.51, 8.08, 25.25], [-5.51, 5.52, 25.22], [3.4, 6.8, 26.08], [-0.01, 10.22, 25.99], [2.09, 8.96, 26.81], [-2.09, 4.66, 26.78], [-0.04, 6.83, 27.78], [-3.38, 3.39, 28.09], [-4.56, 4.76, 29.38], [4.68, 8.81, 29.28], [2.95, 7.09, 29.84], [-0.47, 2.31, 49.34], [-3.19, 3.69, 49.18], [-0.46, 2.32, 47.31], [4.3, 8.45, 47.3], [-1.15, 4.36, 47.3], [-3.19, 3.68, 45.35], [-0.46, 2.32, 45.18], [-3.19, 3.69, 42.78], [-0.47, 2.32, 42.62], [-3.19, 3.68, 40.69], [-1.15, 4.36, 40.69], [4.3, 8.45, 40.69], [-0.47, 2.32, 38.76], [-3.19, 3.69, 38.6], [-0.55, 2.3, 36.26], [-3.22, 3.7, 36.01], [-0.47, 2.34, 34.14], [4.3, 8.43, 34.04], [-1.16, 4.34, 34.11], [-3.03, 3.6, 32.07], [-0.27, 2.25, 32.13], [-1.83, 6.4, 49.34], [-4.55, 7.78, 49.18], [-1.83, 6.41, 47.31], [-3.87, 5.73, 47.3], [-2.51, 8.45, 47.3], [-4.55, 7.77, 45.35], [-1.82, 6.4, 45.18], [-4.55, 7.77, 42.78], [-1.83, 6.41, 42.62], [-4.56, 7.77, 40.69], [-2.51, 8.45, 40.69], [-3.88, 5.73, 40.69], [-1.83, 6.41, 38.76], [-4.56, 7.77, 38.6], [-1.9, 6.37, 36.13], [-4.5, 7.78, 36.03], [-1.84, 6.43, 34.01], [-3.88, 5.73, 33.9], [-2.51, 8.41, 33.99], [-4.65, 8.08, 32.17], [-1.68, 6.14, 31.93], [2.26, 7.76, 49.34], [-0.46, 9.14, 49.18], [2.26, 7.77, 47.31], [0.22, 7.09, 47.3], [1.58, 9.81, 47.3], [-0.47, 9.13, 45.35], [2.26, 7.77, 45.18], [-0.47, 9.14, 42.78], [2.26, 7.77, 42.62], [-0.47, 9.13, 40.69], [1.58, 9.82, 40.69], [0.21, 7.09, 40.69], [2.26, 7.77, 38.76], [-0.47, 9.14, 38.6], [2.22, 7.88, 36.17], [-0.45, 9.16, 36.0], [2.22, 7.79, 34.06], [0.21, 7.07, 34.09], [1.59, 9.81, 33.92], [-0.59, 9.42, 32.07], [2.3, 7.5, 32.01], [0.9, 11.85, 49.34], [4.99, 6.41, 49.18], [0.9, 11.86, 47.31], [-1.15, 11.18, 47.3], [0.21, 0.27, 47.3], [4.98, 6.41, 45.35], [0.9, 11.85, 45.18], [4.98, 6.41, 42.78], [0.9, 11.86, 42.62], [4.98, 6.41, 40.69], [0.21, 0.28, 40.69], [-1.15, 11.18, 40.69], [0.89, 11.86, 38.76], [4.98, 6.41, 38.6], [1.02, 11.77, 36.19], [5.0, 6.48, 36.03], [0.93, 11.9, 34.06], [-1.17, 11.19, 34.3], [0.23, 0.28, 34.22], [5.01, 6.38, 32.26], [0.43, 11.89, 32.1], [3.62, 3.67, 49.34], [0.9, 5.05, 49.18], [3.62, 3.69, 47.31], [1.58, 3.0, 47.3], [2.94, 5.72, 47.3], [0.9, 5.04, 45.35], [3.63, 3.68, 45.18], [0.9, 5.05, 42.78], [3.62, 3.68, 42.62], [0.89, 5.05, 40.69], [2.94, 5.73, 40.69], [1.57, 3.0, 40.69], [3.62, 3.68, 38.76], [0.89, 5.05, 38.6], [-3.18, 10.25, 36.29], [0.83, 5.07, 36.01], [3.63, 3.74, 34.2], [1.58, 3.01, 34.2], [2.94, 5.73, 34.29], [0.94, 5.04, 32.17], [3.65, 3.74, 32.2]], "relaxed_positions_A": [[-0.01, 3.42, 6.75], [-1.28, 12.24, 6.66], [1.26, 1.41, 6.67], [3.41, 3.41, 8.1], [-0.01, 0.01, 7.84], [-1.31, 8.07, 9.17], [1.31, 5.57, 9.15], [-3.41, 6.81, 9.97], [-0.0, 10.23, 9.86], [2.09, 2.12, 10.74], [-2.1, 11.51, 10.74], [0.0, 0.0, 11.97], [3.41, 3.41, 11.97], [2.11, 4.7, 13.22], [-2.11, 8.93, 13.22], [0.0, 3.41, 13.97], [-3.41, 6.81, 13.97], [5.52, 5.52, 14.72], [1.29, 1.29, 14.72], [3.41, 3.41, 15.97], [0.0, 0.0, 15.97], [-1.29, 8.11, 17.22], [1.29, 5.52, 17.22], [-3.41, 6.81, 17.97], [0.0, 3.41, 17.97], [2.11, 2.11, 18.72], [-2.11, 11.51, 18.72], [0.0, 0.0, 19.97], [3.41, 3.41, 19.97], [2.11, 4.7, 21.22], [-2.11, 8.93, 21.22], [0.0, 3.41, 21.97], [-3.41, 6.81, 21.97], [5.52, 5.52, 22.72], [1.29, 1.29, 22.72], [3.41, 3.41, 23.97], [0.0, 0.0, 23.97], [-1.32, 8.11, 25.19], [1.3, 5.52, 25.22], [-3.41, 6.82, 26.05], [0.01, 3.39, 25.97], [2.1, 2.14, 26.79], [-2.08, 11.45, 26.85], [0.06, 13.58, 27.91], [3.39, 3.39, 28.14], [2.03, 4.87, 29.12], [-2.24, 8.74, 29.31], [-2.84, 6.31, 30.03], [-0.01, 10.23, 6.75], [-1.28, 5.43, 6.66], [1.26, 8.23, 6.67], [-3.41, 3.41, 8.1], [-0.01, 6.82, 7.84], [5.5, 8.07, 9.17], [-5.5, 5.57, 9.15], [3.4, 6.81, 9.97], [-0.0, 3.41, 9.86], [2.09, 8.93, 10.74], [-2.1, 4.7, 10.74], [0.0, 6.81, 11.97], [-3.41, 3.41, 11.97], [-4.7, 4.7, 13.22], [-2.11, 2.11, 13.22], [0.0, 10.22, 13.97], [3.41, 6.81, 13.97], [-1.29, 5.52, 14.72], [1.29, 8.11, 14.72], [-3.41, 3.41, 15.97], [0.0, 6.81, 15.97], [-1.29, 1.29, 17.22], [1.29, 12.33, 17.22], [3.41, 6.81, 17.97], [0.0, 10.22, 17.97], [2.11, 8.93, 18.72], [-2.11, 4.7, 18.72], [0.0, 6.81, 19.97], [-3.41, 3.41, 19.97], [2.11, 11.51, 21.22], [-2.11, 2.11, 21.22], [0.0, 10.22, 21.97], [3.41, 6.81, 21.97], [-1.29, 5.52, 22.72], [1.29, 8.11, 22.72], [-3.41, 3.41, 23.97], [0.0, 6.81, 23.97], [5.51, 8.07, 25.25], [-5.51, 5.52, 25.21], [3.41, 6.77, 26.14], [0.0, 10.21, 25.99], [2.09, 8.93, 26.76], [-2.12, 4.66, 26.73], [-0.08, 6.83, 27.82], [-3.39, 3.37, 28.06], [-4.61, 4.7, 29.34], [4.71, 8.81, 29.22], [2.92, 7.1, 29.81], [-0.45, 2.34, 49.3], [-3.17, 3.73, 49.14], [-0.45, 2.36, 47.27], [4.32, 8.49, 47.27], [-1.14, 4.4, 47.27], [-3.18, 3.72, 45.31], [-0.45, 2.35, 45.14], [-3.18, 3.72, 42.75], [-0.45, 2.36, 42.58], [-3.18, 3.72, 40.65], [-1.14, 4.4, 40.65], [4.31, 8.49, 40.65], [-0.46, 2.36, 38.72], [-3.18, 3.72, 38.56], [-0.55, 2.34, 36.2], [-3.21, 3.73, 35.97], [-0.45, 2.37, 34.12], [4.31, 8.47, 34.02], [-1.14, 4.38, 34.05], [-2.99, 3.58, 32.07], [-0.29, 2.27, 32.09], [-1.82, 6.43, 49.3], [-4.54, 7.81, 49.14], [-1.81, 6.45, 47.27], [-3.86, 5.76, 47.27], [-2.5, 8.48, 47.27], [-4.54, 7.81, 45.31], [-1.81, 6.44, 45.14], [-4.54, 7.81, 42.75], [-1.82, 6.45, 42.58], [-4.54, 7.81, 40.65], [-2.5, 8.49, 40.65], [-3.87, 5.76, 40.65], [-1.82, 6.44, 38.72], [-4.54, 7.81, 38.56], [-1.86, 6.39, 36.05], [-4.47, 7.81, 35.99], [-1.82, 6.46, 33.97], [-3.86, 5.77, 33.85], [-2.48, 8.45, 33.95], [-4.63, 8.14, 32.13], [-1.63, 6.2, 31.85], [2.27, 7.79, 49.3], [-0.45, 9.18, 49.14], [2.27, 7.81, 47.27], [0.23, 7.13, 47.27], [1.59, 9.85, 47.27], [-0.45, 9.17, 45.31], [2.28, 7.8, 45.14], [-0.45, 9.17, 42.75], [2.27, 7.81, 42.58], [-0.46, 9.17, 40.65], [1.59, 9.85, 40.65], [0.22, 7.13, 40.65], [2.27, 7.81, 38.72], [-0.46, 9.17, 38.56], [2.21, 7.91, 36.11], [-0.44, 9.2, 35.97], [2.24, 7.83, 34.03], [0.22, 7.11, 34.01], [1.61, 9.85, 33.87], [-0.57, 9.43, 32.07], [2.33, 7.58, 31.95], [0.91, 11.88, 49.3], [5.0, 6.45, 49.14], [0.91, 11.9, 47.27], [-1.13, 11.21, 47.27], [0.23, 0.31, 47.27], [5.0, 6.44, 45.31], [0.91, 11.89, 45.14], [5.0, 6.45, 42.75], [0.91, 11.9, 42.58], [4.99, 6.45, 40.65], [0.23, 0.31, 40.65], [-1.14, 11.21, 40.65], [0.91, 11.89, 38.72], [4.99, 6.45, 38.56], [1.03, 11.79, 36.12], [5.03, 6.52, 36.0], [0.96, 11.94, 34.01], [-1.16, 11.22, 34.21], [0.25, 0.32, 34.18], [5.04, 6.43, 32.24], [0.45, 11.94, 32.04], [3.63, 3.71, 49.3], [0.91, 5.09, 49.14], [3.64, 3.72, 47.27], [1.59, 3.04, 47.27], [2.95, 5.76, 47.27], [0.91, 5.08, 45.31], [3.64, 3.71, 45.14], [0.91, 5.08, 42.75], [3.63, 3.72, 42.58], [0.91, 5.08, 40.65], [2.95, 5.76, 40.65], [1.58, 3.04, 40.65], [3.63, 3.72, 38.72], [0.91, 5.09, 38.56], [-3.15, 10.28, 36.23], [0.83, 5.12, 35.99], [3.65, 3.78, 34.16], [1.58, 3.05, 34.17], [2.95, 5.77, 34.22], [0.96, 5.07, 32.15], [3.62, 3.74, 32.15]], "largest_force_eV_per_A": 0.045}, "notes_on_the_results": {"warnings": ["Ag₂BaGeS₄'s bare levels, and so the dipole, are those of its partly filled plane, and may be far from a real surface's. So may the line-up, where the crystals hardly bond.", "In the slab of Ba₂ZrO₄, the elements' potentials have shifted from the bulk's by amounts that differ by 0.30 eV, and their mean places its edges."]}, "run_times": ["structure search with the learned potential PET-MAD and D3 (201 atoms): 423 s on 16 vCPUs (AMD EPYC).", "r²SCAN+rVV10 potentials and edges of a bulk crystal in our DFT code, 2 runs (7 to 8 atoms): 5 to 8 s each on 16 vCPUs (AMD EPYC).", "HSE06 band edges of a bulk crystal in our DFT code, 2 runs (7 to 8 atoms): 9 to 12 s each on 16 vCPUs (AMD EPYC).", "r²SCAN+rVV10 relaxation of a slab in our DFT code, 3 runs (96 to 201 atoms): 35 to 1,300 s each on 16 vCPUs (AMD EPYC, Intel Xeon).", "r²SCAN+rVV10 single point of a slab in our DFT code, 3 runs (96 to 201 atoms): 29 to 230 s each on 16 vCPUs (AMD EPYC)."]}